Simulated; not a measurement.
{"reaction": "TiH3I + AlH3 → TiH4 + AlH2I", "what": "Exchange of ligands in the gas: I on Ti changes places with H on the Al of AlH3.", "about": "One reaction of two uncharged molecules in the gas. The first is a precursor for atomic layer or chemical vapour deposition, a fragment of one or the product of its earlier exchanges, and the other a co-reactant, etchant, by-product or radical that it may meet. Such reactions run where doses overlap, and are only analogues of those on a surface. The reaction was listed by rule, so the same pair may react faster in another way, and its molecules may never have been made. Each is taken as a monomer, though some, such as BH3 and many of Al's, dimerise. Formulas show which atoms are joined, and no multiple bonds.", "method": {"program": "PySCF 2.15.1, in Gaussian basis sets with density fitting. Elements beyond Kr have scalar-relativistic core potentials, and lighter ones no relativity.", "search": "The learned potential OrbMol-v2 searched each molecule's shapes, conformers and spins. It sought the path from random guesses with the bonds half made, and by drawing the free molecules together, and followed each saddle down on both sides. Isomers of one complex are taken to interconvert freely.", "structures": "The lowest few forms of each molecule and the lowest path's saddles were relaxed in ωB97X-D3(BJ), in def2-TZVP with def2-SVP on C and H. So were that path's intermediates, and the reactants' complex and the deepest one where the potential binds them by over 34 kJ/mol, in one whole spin. That functional also gave the harmonic vibrations (by finite differences), the dipoles, the Mayer bond orders and the Hirshfeld charges, whose free atoms are spherical, spin-restricted Hartree–Fock ones.", "energies": "Single points on those structures in def2-TZVPD, with no counterpoise correction. ωB97M-V is the main method, and each molecule has the spin that is lowest in it. Open shells are unrestricted, and so is a singlet saddle, pair's complex or molecule with a partly filled d shell, where ωB97X-D3(BJ) finds that lower. Those states were tested for stability only in that functional, from which the others start. The d⁰ molecules of Cr, Ru and Os were tested too, unless a doubt says otherwise, but are taken as open shells only where all four functionals prefer that by 8 kJ/mol or more, since exact exchange favours it. Other singlet molecules are restricted and untested. r²SCAN has no exact exchange, and usually puts barriers too low. Spin–orbit coupling is left out, but for the levels of free O, OH and halogen atoms, which are from separate first-order PBE0 runs in our DFT code.", "CCSD(T)": "On restricted Hartree–Fock orbitals with a frozen core, in def2-TZVPP, plus MP2's change on going to def2-QZVPP. It isn't extrapolated to a complete basis. Transition metals' outer s and p shells, and the d shells of Ga to Br and In to I, are correlated in these valence bases with no counterpoise correction, which overbinds their saddles and complexes (by up to 26 kJ/mol, or 39%, in a few tests in MP2).", "thermal_terms": "Ideal gases at 1 bar, of rigid rotors with unscaled harmonic vibrations, each in one conformer. The entropy of modes under about 100 cm⁻¹ is damped by Grimme's formula. All the methods share these terms.", "rates": "Transition-state theory from the free reactants over each saddle, with Eckart's tunnelling. That is in series with their meeting, as hard spheres 5 Å across, and with the products' parting, by detailed balance with such a meeting (or for a single product, with its falling apart at kT/h). They're forward rates, in the limit of high pressure, with any complex in a steady state. An error of 10 kJ/mol changes one eightfold at 300 °C. The shared entropies' error can be tenfold too, and isn't in the spread."}, "known_errors": ["Against measurements on small molecules, ωB97M-V missed three of our five marks. Its reaction enthalpies are off by 7 kJ/mol on average (8%) in 27 cases with no transition metal, which passed, and by 20 (24%) in 14 with one, which missed. Its 16 rates of abstraction are off threefold on average, which passed. Its 12 other rates are off twentyfold, and their changes between like cases by 106%, which missed. The worst are its only two of transition metals: Ti(NMe2)4 with NH3 is ten million times too slow, for no known reason, and Fe(CO)4 with H2, which changes spin, 20,000 times too fast. Its 20 activation energies are off by 7 kJ/mol (42%), which missed. In that order CCSD(T), which lacks that Ti case, is off by 6%, 16%, elevenfold, eightfold and 21%. Four more cases have no calculated rate. Nearly all the rates are of silanes and germanes, and none is of Mo, W, Ru, Rh or Ir, nor of an exchange between centres, a silylation, an addition to an oxo or a transfer of O.", "In 47 random cases with a rate, most of them small, a separate search from other random starts gave one over ten times higher in 1 (2%), by 300,000 times, and over ten times lower in 2.", "DFT refines only the potential's lowest saddle for a stage, unless that fails. "], "molecules": {"TiH3I": {"spin": "singlet", "reacting_bonds": ["Ti–I 2.51 Å, order 1.20"], "dipole_D": 0.42, "symmetry_number": 3}, "AlH3": {"spin": "singlet", "reacting_bonds": ["Al–H 1.59 Å, order 0.95"], "charges_e": ["Al +0.49"], "dipole_D": 0.0, "symmetry_number": 6}, "TiH4": {"spin": "singlet", "reacting_bonds": ["Ti–H 1.69 Å, order 0.97"], "dipole_D": 0.0, "symmetry_number": 12}, "AlH2I": {"spin": "singlet", "reacting_bonds": ["Al–I 2.45 Å, order 1.20"], "charges_e": ["Al +0.46"], "dipole_D": 1.02, "symmetry_number": 2}}, "reaction_enthalpy_at_298_K_kJ_mol": {"ωB97M-V": 39.0, "PW6B95-D3(BJ)": 48.0, "PBE0-D3(BJ)": 46.1, "r²SCAN-D4": 52.9, "CCSD(T)": 57.2, "range": "18.2 kJ/mol, 37% of their mean size", "signs": "agree"}, "of_which_zero_point_kJ_mol": -0.5, "reaction_entropy_at_298_K_J_mol_K": -3.1, "ωB97M-V_reaction_free_energy_at_1_bar_kJ_mol": {"100 °C": 40.2, "200 °C": 40.4, "300 °C": 40.7, "400 °C": 41.0}, "paths": [{"whole_spin": "singlet", "tries": 64, "path": "The lowest found. A lower one may exist.", "stages": [{"no_barrier": "On the potential the free reactants can fall together into the products' complex with no barrier. ωB97X-D3(BJ) single points at 17 places on that approach, from +0 to -146 kJ/mol over those molecules in their lowest spins, show none over 4 kJ/mol, though one between two of them wouldn't show, and that functional and basis tend to bind more than ωB97M-V does."}], "lowest_complexes_found": [{"what": "the reactants' complex", "enthalpy_over_the_free_reactants_at_298_K_kJ_mol": {"ωB97M-V": -181.0, "PW6B95-D3(BJ)": -198.0, "PBE0-D3(BJ)": -199.4, "r²SCAN-D4": -196.4, "range": "18.4 kJ/mol, 9% of their mean size", "signs": "agree"}, "entropy_at_298_K_J_mol_K": -145.3, "parting": ["Ti–I 2.53 Å, order 1.16", "Al–H 1.68 Å, order 0.59"], "forming": ["Ti–H 1.90 Å, order 0.38", "Al–I 4.66 Å, order 0.00"], "other_bonds_between_the_two": ["Ti–Al 2.46 Å, order 0.62", "Ti–H 1.94 Å, order 0.32", "H–Al 1.68 Å, order 0.59"], "charge_on_the_first_reactants_atoms_e": -0.17}]}], "rates": {"no_saddle": "The methods enter only by the reaction's free energy, so their agreement says nothing of the rate's error.", "°C": [100, 200, 300, 400], "log10_rate_constant_cm3_per_molecule_and_s": {"ωB97M-V": [-15.1, -13.9, -13.1, -12.5], "PW6B95-D3(BJ)": [-16.3, -14.9, -13.9, -13.2], "PBE0-D3(BJ)": [-16.1, -14.7, -13.7, -13.1], "r²SCAN-D4": [-17.0, -15.4, -14.3, -13.6], "CCSD(T)": [-17.6, -15.9, -14.7, -13.9], "range": [2.5, 2.0, 1.6, 1.4]}, "ωB97M-V_log10_chance_per_collision": [-5.7, -4.6, -3.8, -3.3], "ωB97M-V_limited_at_300_°C_by": "the products' parting, so this is only a ceiling, and the need to line up can make the real rate far lower"}, "doubts": ["Some of these results are doubtful; see the notes after them."], "notes_on_the_results": {"doubts": ["At 100 °C and 1 bar a complex's free energy in ωB97M-V is 126 kJ/mol under both the free reactants' and the products'. So once collisions have cooled it the pair can be held there, and the products may come far more slowly than this rate, which counts only free reactants."]}, "run_times": ["search over shapes, conformers and spins, with the learned potential OrbMol-v2, 4 runs (4 to 5 atoms): 10 to 18 s each on 4 vCPUs (AMD EPYC, Intel Xeon).", "ωB97X-D3(BJ) relaxations and vibrations, and single points in four functionals, in PySCF, 4 runs (4 to 5 atoms): 15 to 79 s each on 4 vCPUs (AMD EPYC).", "search for a reaction's path, with the learned potential OrbMol-v2 (9 atoms): 138 s on 16 vCPUs (AMD EPYC).", "ωB97X-D3(BJ) single points along a path, in PySCF (9 atoms): 121 s on 8 vCPUs (AMD EPYC).", "ωB97X-D3(BJ) relaxation of a complex, its vibrations, and single points in four functionals, in PySCF (9 atoms): 212 s on 8 vCPUs (AMD EPYC).", "CCSD(T) in a triple-zeta basis, and MP2 in that and a quadruple-zeta one, in PySCF, 4 runs (4 to 5 atoms): 7 to 242 s each on 4 vCPUs (AMD EPYC)."]}